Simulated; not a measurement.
{"formula": "La3Ir2Sn7", "space_group": "Cmmm", "property": "orbital make-up of the electronic states", "method": {"name": "r²SCAN, with Löwdin's projections of the states", "program": "our DFT code", "known_error": "In our tests on 61 crystals, our DFT code and VASP agreed within 0.05 eV on a centre and 1 point on a share nine times in ten, but another choice of orbitals often changes a share by 10 to 60% of itself, and typically moves a centre by 0.1 eV, or by 0.3 for an early metal's d and 0.7 for a metal's p."}, "notes": ["Our DFT code projects the states on free atoms' orbitals, made orthogonal by Löwdin's method, and our own script averages over energy, so counts and shares are approximate.", "A shell's centre is the mean energy of the middle 80% of its filled states, over all its element's atoms, and its marks are the means around their 10% and 90% points. Its count includes its share of the bonds, so a formally empty shell has one too.", "Energies are from the Fermi level, and states are counted down to −12 eV, or −17 for La 5d, Sn 5s and Sn 5p. A shell may have gaps between its marks, so its centre is a mean and needn't be a level. Weight in a distant band can pull a mark far out, and the centre too.", "Densities of states are of both spins, and are converged to about 5%, except beside narrow peaks and in dips. Those at the Fermi level are averaged over about 0.1 eV, so beside a steep edge they take in its tail.", "The rest of the states lies in shells that aren't named, such as most elements' outer s, or in no orbital, as between the atoms. Most metals' empty p shells aren't projected on, so their neighbours' counts and shares take in part of that weight.", "The d shell of La is wide enough to take in part of the neighbours' states, so its weight in the filled states and at the Fermi level can be too high.", "The f shell of La is empty in the free atom, so its count is mixed in from other states, and its weight in the filled states and at the Fermi level depends much on the projection.", "These states are calculated without spin–orbit coupling, which would split Ir 5d and Sn 5p."], "structure": {"cell": {"a": 4.703, "b": 28.216, "c": 4.663}, "sites": [["La", "2a", 0, 0, 0], ["La", "4j", 0, 0.3182, 0.5], ["Ir", "4i", 0, 0.1293, 0], ["Sn", "2c", 0.5, 0, 0.5], ["Sn", "4i", 0, 0.2205, 0], ["Sn", "4i", 0, 0.413, 0], ["Sn", "4j", 0, 0.0862, 0.5]], "relaxed_in": "r²SCAN", "starting_structure": "a guess, made by putting other elements into another crystal's structure, and relaxing or resizing it with learned potentials"}, "values": {"filled_shells": {"La 5d": {"electrons_per_atom": 2.2, "centre_eV": -2.41, "lower_mark_eV": -7.4, "upper_mark_eV": -0.4}, "La 4f": {"electrons_per_atom": 0.2, "centre_eV": -1.36, "lower_mark_eV": -4.7, "upper_mark_eV": -0.2}, "Ir 5d": {"electrons_per_atom": 8.2, "centre_eV": -2.82, "lower_mark_eV": -4.6, "upper_mark_eV": -1.1}, "Sn 5s": {"electrons_per_atom": 1.4, "centre_eV": -7.53, "lower_mark_eV": -9.6, "upper_mark_eV": -3.2}, "Sn 5p": {"electrons_per_atom": 2.6, "centre_eV": -2.91, "lower_mark_eV": -6.7, "upper_mark_eV": -0.7}}, "states_at_the_fermi_level_per_eV_per_atom": 0.48, "mean_states_per_eV_per_atom_in_ranges_from_the_fermi_level": {"−1.5 to 0 eV": 0.58, "−0.3 to 0 eV": 0.58, "0 to 0.3 eV": 0.47, "0 to 1.5 eV": 0.46}, "shares_at_the_fermi_level_percent": {"Sn 5p": 37, "La 5d": 29, "Ir 5d": 18, "La 4f": 6, "Sn 5s": 6, "the rest": 4}, "states_at_the_fermi_level_per_eV_per_atom_of_its_element": {"La 5d": 0.55, "La 4f": 0.12, "Ir 5d": 0.52, "Sn 5s": 0.047, "Sn 5p": 0.31}}, "ground_state": {"method": "r²SCAN", "program": "our DFT code", "energy_above_hull_meV_per_atom": 21, "magnetic_order": "none"}, "notes_on_the_results": {"notes": ["Within 1.5 eV of the Fermi level the density of states, per eV and atom and averaged over about 0.1 eV, is highest (1.11) at the upper end of that range. Within 1.5 eV of the Fermi level it is lowest (0.25) at +0.80 eV."]}, "run_times": {"this_property": ["Our DFT code, r²SCAN single point with density of states (12 atoms, 8×8×8 k-mesh, 14×14×14 k-mesh for the density of states): 83 s on 16 vCPUs (AMD EPYC)."]}}